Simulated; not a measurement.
{"property": "segregation of a dopant, solute or vacancy to a planar fault", "host": "AlN", "host_structure": "zinc-blende", "fault": "intrinsic stacking fault on (1 1 1)", "guest": "C on a site of Al, at a charge of +1", "series": ["Guests on sites of Al at the intrinsic stacking fault on (1 1 1) in zinc-blende AlN"], "definition": "A segregation energy is that of the cell with the guest at a site, less that with it at the reference, 12.9 Å from the fault's middle. A negative one means that the fault binds the guest. The cell has a uniform background of opposite charge, and no free carriers. The record is for this charge alone, which needn't be the stable one. The fault is polar: in r²SCAN an electron's potential energy steps by +0.516 eV across it, as the height rises towards the cation face. So a positive guest lies 0.516 eV higher anywhere below the fault, until free carriers screen the step. Its energies are shifted to count from the crystal on the other side, with the repeated cell's own field taken out. Every method takes r²SCAN's step, so they agree more than they otherwise would. ", "method": "r²SCAN in VASP 6.6.1, with plane waves and PAW, in a fixed periodic cell of 264 sites, in which the faults lie 28 Å apart and the guest 10.7 Å from its images. The learned potential PET-MAD, which knows no charge, relaxed 24 starts, with the guest or its neighbours pushed off each site. r²SCAN relaxed every atom, from each ideal site, shaken and without symmetry. It took the PAW files N, Al and C, and our own optimiser moved the atoms. Any Bader charges are critic2's, on VASP's grid, and any moments are within the PAW spheres. The plane waves had a cutoff of 500 eV, with Gaussian smearing of 0.01 eV, and energies are taken to zero width. The k-mesh was 2×2×1, shifted off Γ. Each final structure was run with and without spin, unless it had closed shells and a gap of over 0.4 eV, and the lower state kept. HSE06 and PBEsol repeated the main sites as single points on r²SCAN's structures, at 500 and 500 eV. The structures were scaled by 1.002 for PBEsol, which brings the pure host to that functional's own volume. HSE06 began from r²SCAN's spin, at the one k-point (¼, ¼, ¼) and with a coarser grid for the orbitals, and its energies add r²SCAN's change from those to its own mesh and grid. There is no spin–orbit coupling, and no vibration or temperature. Neighbours are listed out to 2.31 Å, or to 1.22 times the nearest one's distance if that is more. The clean fault's and the perfect crystal's values are from smaller cells, with their own meshes and cutoffs. VASP's warning BRMIX is harmless where it comes from starting a charged cell with neutral atoms' densities.", "known_errors": "No segregation energy has been checked against a measurement. Wider or longer cells moved ten guests' energies by 0.003 eV (3%) on average, and at most by 0.019. A search with about three times the starts, and harder shakes, changed one of 32 cases drawn at random by over 0.01 eV: an interstitial H, by 0.08. None of those guests had a lone pair. Any checks and tests that are quoted were made in another program, our DFT code, on like cells. On 33 cases in semiconductors, the two programs' segregation energies differed on average by 0.005 eV (2%) in r²SCAN and 0.004 (2%) in HSE06, and at most by 0.04 of 1.5 eV.", "segregation_energy_on_the_site_nearest_the_fault's_middle_eV": {"r2SCAN": 0.153, "HSE06": 0.153, "PBEsol": 0.153}, "agreement": "The methods agree on the sign. They span 0, or 0% of their mean size.", "lowest_site_near_the_fault": {"height_ang": 2.81, "segregation_energy_eV": {"r2SCAN": 0.01, "HSE06": 0.016, "PBEsol": 0.015}}, "sites": [{"height_ang": 0.31, "segregation_energy_eV": {"r2SCAN": 0.153, "HSE06": 0.153, "PBEsol": 0.153}, "r2SCAN": {"without_the_guest": {"stacking": "hexagonal", "neighbours_ang": "4 N at 1.887"}, "neighbours_ang": "1 N at 1.558, 3 N at 1.586", "move_off_the_site_ang": 0.01, "bader_charge_e": 1.0, "gap_on_a_mesh_that_misses_the_band_edges_eV": 4.11}}, {"height_ang": -2.19, "segregation_energy_eV": {"r2SCAN": 0.388, "HSE06": 0.389, "PBEsol": 0.384}, "r2SCAN": {"without_the_guest": {"stacking": "hexagonal", "neighbours_ang": "1 N at 1.884, 3 N at 1.890"}, "neighbours_ang": "1 N at 1.561, 3 N at 1.589", "move_off_the_site_ang": 0.01, "bader_charge_e": 1.0, "gap_on_a_mesh_that_misses_the_band_edges_eV": 3.98}}, {"height_ang": 2.81, "segregation_energy_eV": {"r2SCAN": 0.01, "HSE06": 0.016, "PBEsol": 0.015}, "r2SCAN": {"without_the_guest": {"stacking": "cubic", "neighbours_ang": "3 N at 1.887, 1 N at 1.895"}, "neighbours_ang": "1 N at 1.569, 3 N at 1.584", "move_off_the_site_ang": 0.01, "bader_charge_e": 1.0, "gap_on_a_mesh_that_misses_the_band_edges_eV": 4.23}}, {"height_ang": -4.71, "segregation_energy_eV": {"r2SCAN": 0.501}, "r2SCAN": {"without_the_guest": {"stacking": "cubic", "neighbours_ang": "4 N at 1.891"}, "neighbours_ang": "1 N at 1.574, 3 N at 1.586", "move_off_the_site_ang": 0.0, "bader_charge_e": 1.0, "gap_on_a_mesh_that_misses_the_band_edges_eV": 3.86}}, {"height_ang": -12.28, "segregation_energy_eV": {"r2SCAN": 0.512}, "r2SCAN": {"without_the_guest": {"stacking": "cubic", "neighbours_ang": "4 N at 1.891"}, "neighbours_ang": "1 N at 1.579, 3 N at 1.585", "move_off_the_site_ang": 0.0, "bader_charge_e": 1.0, "gap_on_a_mesh_that_misses_the_band_edges_eV": 3.83}}, {"height_ang": 12.9, "role": "the reference", "stands_at_eV": 0.0, "r2SCAN": {"without_the_guest": {"stacking": "cubic", "neighbours_ang": "4 N at 1.891"}, "neighbours_ang": "1 N at 1.578, 3 N at 1.585", "move_off_the_site_ang": 0.0, "bader_charge_e": 1.0, "gap_on_a_mesh_that_misses_the_band_edges_eV": 3.93}}], "clean_fault_r2SCAN": {"energy_mJ_per_m2": -166, "expansion_along_the_normal_ang": -0.045, "volume_for_each_site_ang3": 10.4}, "perfect_crystal_r2SCAN": {"space_group": "F-43m (216)", "unstrained_cell_to_which_the_indices_refer": {"a_ang": 4.368, "b_ang": 4.368, "c_ang": 4.368, "alpha": 90.0, "beta": 90.0, "gamma": 90.0}, "bulk_modulus_at_fixed_shape_and_sites_GPa": 212, "unstrained_gap_on_its_own_denser_mesh_eV": 3.94}, "structures_r2SCAN": {"about": "The atoms are those nearest the guest, in Å from it, with z along the fault's normal.", "cell_ang": [[9.265, -5.349, 0.0], [0.0, 10.698, 0.0], [0.0, 0.0, 27.693]], "at_a_height_of_0.31_ang": ["C 0.000 0.000 0.000", "N 0.000 0.000 1.558", "N -1.293 -0.746 -0.537", "N 0.000 1.492 -0.538", "N 1.293 -0.746 -0.537", "Al -1.544 -0.891 2.419", "Al 0.000 1.784 2.419", "Al 1.545 -0.892 2.419", "Al -1.494 -0.863 -2.501", "Al 0.000 1.725 -2.501", "Al 1.495 -0.863 -2.501", "Al 1.556 2.615 0.000", "Al -1.487 -2.655 0.000", "Al 1.487 -2.655 0.000", "Al -1.556 2.616 0.001", "Al 3.043 0.040 0.001", "Al -3.043 0.040 0.001", "N 0.000 -0.001 -3.179"], "at_the_reference": ["C 0.000 0.000 0.000", "N 0.000 -0.001 1.578", "N 1.294 0.748 -0.528", "N 0.000 -1.495 -0.528", "N -1.294 0.748 -0.528", "Al 0.000 1.780 2.453", "Al -1.542 -0.891 2.454", "Al 1.543 -0.891 2.454", "Al 0.000 -1.724 -2.501", "Al 1.493 0.863 -2.501", "Al -1.494 0.863 -2.501", "Al 1.493 2.650 0.014", "Al 3.041 -0.032 0.014", "Al -1.549 -2.618 0.014", "Al 1.548 -2.618 0.014", "Al -3.041 -0.032 0.014", "Al -1.493 2.650 0.014"]}, "run_times": ["r²SCAN relaxation of the perfect crystal, in VASP (2 atoms): 113 s on 16 vCPUs (Intel Xeon).", "r²SCAN relaxation of a fault, with single points of it and of the perfect crystal, in VASP, 2 runs (22 to 40 atoms): 637 to 1,898 s each on 32 vCPUs (AMD EPYC, Intel Xeon).", "a search of a guest's sites and forms on the learned potential PET-MAD (264 atoms): 117 s on 16 vCPUs (Intel Xeon).", "r²SCAN runs of the wide cell without a guest, in VASP, 2 runs (264 atoms): 1,100 to 8,122 s each on 32 vCPUs (AMD EPYC).", "r²SCAN relaxation and single point of a guest at one site, in VASP, 6 runs (264 atoms): 5,137 to 10,968 s each on 32 vCPUs (AMD EPYC).", "HSE06 single points on r²SCAN's structures, in VASP, 4 runs (264 atoms): 2,948 to 3,924 s each on 32 vCPUs (AMD EPYC).", "PBEsol search for the perfect crystal's volume, in VASP (2 atoms): 26 s on 16 vCPUs (AMD EPYC).", "PBEsol single points on r²SCAN's structures, in VASP, 4 runs (264 atoms): 380 to 598 s each on 32 vCPUs (AMD EPYC, Intel Xeon)."]}